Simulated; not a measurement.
{"subject": "Segregation of W to the Σ5 (310)[001] symmetric tilt boundary of Mo (bcc)", "series": ["Guests at the Σ5 (310)[001] symmetric tilt boundary of Mo (bcc), in which the guest changes", "W at the grain boundaries of Mo (bcc), in which the boundary changes", "W at the Σ5 (310)[001] symmetric tilt boundary of bcc metals, in which the host changes"], "method": "Plane-wave PAW r²SCAN, at a cutoff of 450 eV, with no spin–orbit coupling, zero-point energy or entropy. The periodic cell has 130 sites and one guest for every 0.78 nm² of the boundary, 9.3 Å from its images. Its size is fixed, and its second boundary, whose atoms are held, is 13.2 Å away. The learned potential PET-MAD proposed forms at the boundary from 19 starts. r²SCAN relaxed 4 of those forms, mostly the likeliest to be lowest. The perfect crystal, in a cell of 128 sites, was searched likewise. The starts had the guest both on sites and in holes, and an atom that it replaces goes to the perfect crystal. A guest beside a vacancy wasn't tried, and a large one may lie lower there. Relaxations ran to 0.015 eV/Å, looser than the program's default, on 5 k-points with a Gaussian smearing of 0.25 eV. Each energy is a single point on 26 k-points, at a smearing of 0.15 eV, with a search for lower electronic states, extrapolated to no smearing. In those the program solves a few k-points and interpolates to the rest, which isn't its default, and the search's trials take a coarser mesh. The other cells' meshes are about as dense. The other methods are such single points on r²SCAN's lowest structures, scaled to their own volume of Mo: PBEsol (330 eV, lengths × 0.9932) and RPBE (330 eV, lengths × 1.008). Neighbours are an element's atoms up to 1.25 times as far as its nearest. A segregation energy is a form's energy less that of the guest's lowest form in the perfect crystal, so a negative one means that the boundary binds it. Whether the guest would dissolve or precipitate isn't tested.", "known_errors": "In our tests on 14 cases in metals, twice the area moved the lowest segregation energy by 0.04 eV on average (6% of the mean size, and at most 0.20 eV), and the change in the work of separation by 0.05 eV on average (5% of the mean size, and at most 0.39 eV). Harder searches on other potentials found a form over 0.05 eV lower, in the bulk or at the boundary, in none of 40 random cases, and on the faces in 1 of 40.", "lab_check": "This sort missed its lab check, of segregation energies in metals. Differences between guests' enthalpies in one metal were off by 0.43 eV, or 139% of their measured size. The median of three of our higher-energy boundaries stood for a polycrystal. Ours is the lowest site's energy at 0 K, while a measurement is made hot, and averages over many sites.", "clean_boundary": {"method": "r²SCAN", "crystal": "bcc", "sigma": 5, "disorientation_deg": 36.87, "energy_J_m2": 1.835, "excess_volume_A": 0.24, "work_of_separation_J_m2": 4.91, "roomiest_hole_radius_A": 2.19, "roomiest_hole_radius_in_the_bulk_A": 1.76, "repeat_in_coincidence_cells": 1, "found_by": "A search of 1,734 trials on interatomic potentials, ranked by the learned PET-MAD, varied the grains' slide, the boundary's number of atoms and its repeat, at the crystal's composition. r²SCAN relaxed the lowest candidates, and this is the lowest of those that ended soundly, or the simplest that ties with it."}, "in_the_perfect_crystal": [{"form": "in place of Mo", "r²SCAN": {"site_without_the_guest": {"neighbours": "14 Mo at a mean 2.91 Å", "Voronoi_volume_A3": 15.6}, "guest_to_neighbours_A": {"Mo": [2.73, 2.73, 2.73, 2.73, 2.73, 2.73, 2.73, 2.73, 3.15, 3.15, 3.15, 3.15, 3.15, 3.15]}, "guest_Voronoi_volume_A3": 15.7, "largest_move_of_the_host_A": 0.0, "guest_Bader_charge_e": -0.18}}], "at_the_boundary": [{"form": "in place of Mo, 3.1 Å from the plane (the tightest site)", "such_places_per_nm2": 12.74, "r²SCAN": {"site_without_the_guest": {"neighbours": "13 Mo at a mean 2.88 Å", "Voronoi_volume_A3": 15.6}, "guest_to_neighbours_A": {"Mo": [2.64, 2.7, 2.72, 2.73, 2.73, 2.73, 2.74, 2.75, 3.14, 3.15, 3.15, 3.15, 3.17, 3.29]}, "guest_Voronoi_volume_A3": 15.6, "largest_move_of_the_host_A": 0.01, "guest_Bader_charge_e": -0.16, "segregation_energy_eV": 0.02}}, {"form": "in place of Mo, 2.1 Å from the plane", "such_places_per_nm2": 12.74, "r²SCAN": {"site_without_the_guest": {"neighbours": "13 Mo at a mean 2.90 Å", "Voronoi_volume_A3": 16.0}, "guest_to_neighbours_A": {"Mo": [2.64, 2.66, 2.7, 2.73, 2.73, 2.75, 2.76, 2.97, 3.12, 3.14, 3.15, 3.15, 3.17]}, "guest_Voronoi_volume_A3": 16.1, "largest_move_of_the_host_A": 0.02, "guest_Bader_charge_e": -0.21, "segregation_energy_eV": 0.07}}, {"form": "in place of Mo, 1.2 Å from the plane", "such_places_per_nm2": 12.74, "r²SCAN": {"site_without_the_guest": {"neighbours": "11 Mo at a mean 2.87 Å", "Voronoi_volume_A3": 16.4}, "guest_to_neighbours_A": {"Mo": [2.55, 2.64, 2.64, 2.65, 2.73, 2.76, 3.08, 3.09, 3.12, 3.14, 3.15]}, "guest_Voronoi_volume_A3": 16.5, "largest_move_of_the_host_A": 0.02, "guest_Bader_charge_e": -0.13, "segregation_energy_eV": 0.13}}, {"form": "in place of Mo, on the plane (the roomiest site)", "such_places_per_nm2": 6.37, "r²SCAN": {"site_without_the_guest": {"neighbours": "12 Mo at a mean 2.95 Å", "Voronoi_volume_A3": 17.3}, "guest_to_neighbours_A": {"Mo": [2.64, 2.64, 2.64, 2.64, 2.98, 2.99, 3.08, 3.08, 3.14, 3.14, 3.2, 3.2, 3.29, 3.29]}, "guest_Voronoi_volume_A3": 17.4, "largest_move_of_the_host_A": 0.02, "guest_Bader_charge_e": -0.12, "segregation_energy_eV": 0.13}}], "lowest_form": {"segregation_energy_eV": {"r²SCAN": 0.02, "PBEsol": 0.02, "RPBE": 0.02}, "agreement": "In r²SCAN, PBEsol and RPBE the value is within 0.05 eV of zero."}, "cohesion": {"method": "The cell is parted at the weakest cut that was found for the clean boundary (others may be as weak) by 13 Å of vacuum, with a dipole correction, and relaxed. The change in the work of separation is the guest's energy on the faces less that in its lowest form at the boundary (Rice and Wang's measure), so a positive one strengthens it and a negative one embrittles it. This is ideal brittle parting, with no plasticity, and it matters only as far as the guest gathers there. r²SCAN relaxed 3 of the potential's forms on the faces.", "lab_check": "This sort passed its lab check, of the sign of a guest's effect on cohesion in metals. Most of those measurements are loose, and the size of the change is unchecked.", "with_the_guest_in_its_lowest_form_on_or_just_under_either_face": {"form": "in place of Mo, 2.8 Å beneath the outermost plane of a face", "r²SCAN": {"site_without_the_guest": {"neighbours": "14 Mo at a mean 2.89 Å", "Voronoi_volume_A3": 15.5}, "guest_to_neighbours_A": {"Mo": [2.71, 2.72, 2.72, 2.72, 2.72, 2.73, 2.76, 2.76, 2.94, 3.13, 3.14, 3.15, 3.15, 3.15]}, "guest_Voronoi_volume_A3": 15.5, "largest_move_of_the_host_A": 0.03, "guest_Bader_charge_e": -0.07, "change_in_work_function_eV": -0.01, "segregation_energy_eV": 0.0}, "change_in_work_of_separation_eV_per_guest": {"r²SCAN": -0.02, "PBEsol": -0.02, "RPBE": -0.02}, "at_this_coverage": {"r²SCAN": {"J_m2": 0.0, "percent_of_the_clean_work": -0.1}}, "agreement": "In r²SCAN, PBEsol and RPBE the value is within 0.05 eV of zero."}, "with_the_guest_left_where_that_cut_finds_it": "the same form"}, "structure": {"about": "The lowest form at the boundary, relaxed in r²SCAN, in Å, from the guest outwards. The boundary is normal to z.", "cell": [[7.877, 4.982, 0.0], [-7.877, 4.982, 0.0], [0.0, 0.0, 26.391]], "atoms": "W 0.00 0.00 0.00; Mo 1.50 -1.02 1.93; Mo -1.55 1.97 1.00; Mo -1.57 0.99 -1.99; Mo 1.60 1.97 1.00; Mo 1.59 0.99 -1.99; Mo -1.66 -1.01 1.92; Mo -1.57 -2.01 -1.01; Mo 1.59 -2.01 -1.01; Mo 0.01 2.97 -1.00; Mo 0.01 -1.00 -2.98; Mo -3.15 0.00 0.00; Mo 3.15 0.00 0.00; Mo 0.02 -3.01 1.00; Mo 0.34 1.02 3.11; Mo -2.81 1.03 3.11; Mo -0.08 3.97 1.92; Mo -3.14 2.97 -1.01; Mo -3.14 -1.00 -2.98; Mo 3.16 2.97 -1.01; Mo 0.01 1.98 -3.99; Mo 3.16 -1.00 -2.98; Mo 0.01 -4.00 -1.99; Mo -0.81 -1.02 4.31; Mo 3.49 1.02 3.11; Mo 2.34 -1.02 4.31; Mo 4.64 -1.01 1.92; Mo -1.23 -3.96 3.11; Mo -4.70 1.97 1.00; Mo -4.72 0.99 -1.99; Mo -1.57 3.98 -2.98; Mo 1.58 3.98 -2.98; Mo -1.57 -0.01 -4.98; Mo 1.58 -0.01 -4.98; Mo 4.74 0.99 -1.99; Mo -1.57 -3.00 -3.99; Mo 4.75 1.97 1.00; Mo 1.58 -3.00 -3.99; Mo -4.81 -1.01 1.92; Mo -3.15 1.98 -3.99; Mo 3.16 1.98 -3.99; Mo -0.91 1.97 5.22; Mo 0.76 3.96 4.30; Mo -3.96 -1.02 4.31; Mo 2.24 1.97 5.22; Mo 0.66 -3.01 5.22; Mo 0.68 0.00 6.22; Mo 0.01 -1.99 -5.97; Mo -6.30 0.00 0.00; Mo 6.30 0.00 0.00; Mo -2.49 -3.01 5.22; Mo -2.47 0.00 6.22; Mo -5.96 1.03 3.11; Mo -1.57 2.99 -5.97; Mo 1.59 2.99 -5.97; Mo -4.72 -0.01 -4.98; Mo 4.74 -0.01 -4.98; Mo -4.07 1.97 5.23; Mo -3.14 -1.99 -5.97; Mo 0.01 4.97 -4.98; Mo 3.16 -1.99 -5.97; Mo 0.00 0.98 -6.97; Mo 5.49 -1.02 4.31; Mo 3.83 0.00 6.22; Mo -0.90 -2.01 7.23; Mo -3.15 0.98 -6.97; Mo 3.15 0.98 -6.97; Mo 2.25 -2.01 7.23; Mo 0.67 2.97 7.23; Mo -1.55 -0.99 -7.97; Mo 1.60 -0.99 -7.97; Mo -2.48 2.97 7.23; Mo -0.90 0.99 8.21; Mo -5.62 0.00 6.22; Mo -4.05 -2.01 7.23; Mo 2.25 0.99 8.21; Mo 0.02 3.99 -7.97; Mo 0.67 -3.99 8.21; Mo -4.05 0.99 8.21; Mo 1.49 1.99 -8.89; Mo -1.66 1.99 -8.89; Mo 0.67 -1.00 9.21; Mo -4.71 -0.99 -7.97; Mo 4.75 -0.99 -7.97; Mo 6.98 0.00 6.22; Mo -0.08 -2.99 -8.89; Mo -6.30 0.98 -6.97; Mo 6.30 0.98 -6.97; Mo -2.48 -1.00 9.21; Mo 3.07 -2.99 -8.89; Mo 5.40 0.99 8.21; Mo 3.82 -1.00 9.21; Mo -0.90 3.98 9.21; Mo 0.34 -0.05 -10.08; Mo 4.64 1.99 -8.89; Mo 0.67 1.98 10.21; Mo -2.81 -0.05 -10.08; Mo 3.49 -0.05 -10.08; Mo -0.90 -3.00 10.21; Mo -2.48 1.98 10.21; Mo -5.63 -1.00 9.21; Mo 2.25 -3.00 10.21; Mo 3.82 1.98 10.21; Mo -0.90 -0.01 11.21; Mo 2.25 -0.01 11.21; Mo -0.81 1.99 -11.28; Mo 2.34 1.99 -11.28; Mo 0.76 -2.99 -11.28; Mo -5.96 -0.05 -10.08; Mo -2.39 -2.99 -11.28; Mo -4.05 -0.01 11.21; Mo 6.64 -0.05 -10.08; Mo -3.96 1.99 -11.28; Mo -0.92 -0.99 -12.20; Mo 0.67 -1.99 12.19; Mo 2.23 -0.99 -12.20; Mo 5.40 -0.01 11.21; Mo -0.90 2.99 12.19; Mo -2.48 -1.99 12.19; Mo 2.25 2.99 12.19; Mo 0.66 3.99 -12.20; Mo -4.07 -0.99 -12.20; Mo 3.82 -1.99 12.19; Mo 0.68 0.98 -13.19; Mo -7.20 -0.01 11.21; Mo 5.38 -0.99 -12.20; Mo -2.47 0.98 -13.19; Mo 3.83 0.98 -13.19; Mo -0.90 -4.00 -13.19; Mo -5.62 0.98 -13.19"}, "run_times": ["relaxations with the learned potential PET-MAD, which propose the guest's sites, 3 runs (128 to 130 atoms): 86 to 237 s each on 16 vCPUs (AMD EPYC).", "r²SCAN relaxation, 11 runs (128 to 130 atoms): 177 to 510 s each on 8 vCPUs (AMD EPYC).", "r²SCAN single point, with a search for lower electronic states, in the DFT code, 2 runs (128 to 130 atoms): 340 to 596 s each on 16 vCPUs (AMD EPYC).", "r²SCAN single point, with a search for lower electronic states, in the DFT code, 7 runs (128 to 130 atoms): 34 to 69 s each on one H200.", "PBEsol stresses of the perfect crystal, for its lattice, in the DFT code (1 atoms): 5 s on 16 vCPUs (AMD EPYC).", "PBEsol single point, with a search for lower electronic states, in the DFT code, 5 runs (128 to 130 atoms): 21 to 34 s each on one H200.", "RPBE stresses of the perfect crystal, for its lattice, in the DFT code (1 atoms): 4 s on 16 vCPUs (AMD EPYC).", "RPBE single point, with a search for lower electronic states, in the DFT code, 3 runs (128 to 130 atoms): 20 to 35 s each on one H200.", "RPBE single point, with a search for lower electronic states, in the DFT code, 2 runs (128 to 130 atoms): 17 to 22 s each on one H100.", "r²SCAN single point, with a search for lower electronic states, in the DFT code (130 atoms): 43 s on one H100.", "r²SCAN relaxation, 3 runs (130 atoms): 13 to 19 s each on one H200.", "r²SCAN relaxation (130 atoms): 21 s on one H100.", "PBEsol single point, with a search for lower electronic states, in the DFT code (130 atoms): 551 s on 16 vCPUs (Intel Xeon).", "RPBE single point, with a search for lower electronic states, in the DFT code (130 atoms): 407 s on 16 vCPUs (AMD EPYC)."]}